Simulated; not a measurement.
{"material": "P-3m1 SrZn₂As₂(10-11) on Pnma Ca₂SiO₄(100)", "family": "junctions of semiconductors and insulators", "design": {"substrate": "Ca2SiO4", "film": "SrZn2As2", "fit": 1}, "method": "One abrupt interface between two stoichiometric slabs in vacuum, at 0 K, with the film strained to the substrate. Indices are on the axes of each space group's standard setting. Each crystal was relaxed beforehand in r²SCAN+rVV10 in VASP. The learned potential PET-MAD ranked its faces and endings, and with D3 chose the arrangement, and but for magnetic metals and some other magnets set the film's thinning and inner displacements and each slab's far face, which DFT holds as they are. r²SCAN+rVV10 in our DFT code (PAW, 480 eV, dipole correction) relaxed up to 6 Å on each side of the interface, and the same atoms of each slab alone, for up to three pairs of endings. The values are those of the pair with the highest work of separation less the cost of its two cuts, which is the potential's less what the bare slabs gain in DFT. Band edges are those of the unstrained bulk crystals in HSE06, plus any spin–orbit shift from r²SCAN in VASP, lined up by the atoms' potentials in each slab's middle, and followed to the interface along any field there.", "check_against_measurements": {"summary": "The valence offsets were compared with published measurements on 103 pairs, whatever face was measured, and the conduction offsets on 40, many of them derived from measured gaps. They were 0.91 and 0.93 eV off (root mean square). Half of the valence offsets were within 0.38 eV, but 19 missed by over 1 eV, and the worst by 3.9 eV. Sorted afterwards, those with a face that is said to be made neutral by a partly filled plane, or with a warning of a field, did no better than predicting no change, and those with a gap of over 6 eV were about 1.2 eV off. The work and the dipole are unchecked. About a fifth of the library was added after this comparison: most of its magnets, ordered alloys and semimetals, every crystal of over 24 atoms, and those with Pr, Nd or a noble gas.", "properties": {"valence offset": {"bar": "missed, with a mean error in a change of 0.92 eV, against a bar of 0.35 and 1.76 for predicting no change", "least_change_taken_as_resolved": "0.95 eV"}, "conduction offset": {"bar": "missed, with a mean error in a change of 0.70 eV, against a bar of 0.35 and 1.42 for predicting no change", "least_change_taken_as_resolved": "0.95 eV"}}}, "warnings": ["Only those faces of Ca₂SiO₄ that have small cells were tried, so it may have one of lower energy.", "Nothing tests how far the two crystals would react in time, or whether this interface could be grown. Other faces, endings or oxygen contents can give very different values."], "substrate": {"formula": "Ca2SiO4", "space_group": "Pnma", "lattice_lengths_A": [11.174, 6.745, 5.072], "face": "(100)", "cells_in_the_ending": 1, "outer_planes_before_relaxing": "Ca, O₂ at 0.6 Å, SiO at 1.4 Å, O at 2.0 Å", "on_the_relaxed_bare_face": "each element's outermost atom lies at a depth of 0.0 Å for Ca, 0.3 Å for O and 1.0 Å for Si", "hse06_gap_eV": 5.93, "r2scan_rvv10_gap_without_spin_orbit_coupling_eV": 4.7, "spin_orbit_coupling_included": false, "bare_ionisation_energy_eV": 5.47, "bare_electron_affinity_eV": -0.46}, "film": {"formula": "SrZn2As2", "space_group": "P-3m1", "lattice_lengths_A": [4.202, 4.202, 7.247], "face": "(10-11)", "cells_in_the_ending": 1, "outer_planes_before_relaxing": "Zn, SrAs at 0.9 Å, As at 1.2 Å, Zn at 1.9 Å", "on_the_relaxed_bare_face": "each element's outermost atom lies at a depth of 0.0 Å for Zn, 0.1 Å for As and 0.3 Å for Sr", "note": "The lattice lengths are the unstrained crystal's, and the bare levels the strained film's.", "hse06_gap_eV": 1.09, "r2scan_rvv10_gap_without_spin_orbit_coupling_eV": 0.73, "spin_orbit_coupling_included": true, "bare_ionisation_energy_eV": 3.83, "bare_electron_affinity_eV": 2.74}, "fit": "2 cells of SrZn₂As₂(10-11) on 2 of Ca₂SiO₄(100), with [2-1-1-3] along [01-1], in 68.4 Å² and 182 atoms; the film is strained by +1.7% and −1.2% in the plane and +0.2% along its normal", "values": {"valence_offset_eV": 3.61, "conduction_offset_eV": -1.23, "work_of_separation_J_per_m2": 0.79, "shortest_distance_across_A": 2.1, "interface_dipole_eV": 1.97, "alignment": "straddling (type I), with the lower conduction edge in SrZn₂As₂ and the higher valence edge in SrZn₂As₂"}, "standard_errors": {}, "definitions": {"valence_offset_eV": "The film's valence edge less the substrate's.", "conduction_offset_eV": "The film's conduction edge less the substrate's.", "work_of_separation_J_per_m2": "The energy to part the interface into two relaxed slabs, with the film still strained.", "shortest_distance_across_A": "The shortest distance between an atom of the substrate and one of the film.", "interface_dipole_eV": "How far joining raises the film's levels against the substrate's, from where a common vacuum level puts them."}, "search": ["the learned potential PET-MAD, with D3's dispersion, relaxed 32 placings, and has a work of separation of 0.87 J/m² for this one", "Ca₂SiO₄ ends, before relaxing and in one cell of its face, in Ca, O₂ at 0.6 Å, SiO at 1.4 Å, O at 2.0 Å", "SrZn₂As₂ ends, before relaxing and in one cell of its face, in Zn, SrAs at 0.9 Å, As at 1.2 Å, Zn at 1.9 Å"], "other_endings": [], "bonding": "shortest distance across 2.10 Å (Zn–O, the film's atom first); contacts within 1.17 times their covalent radii and 0.7 Å of both atoms' shortest: Zn–O 1.5 per nm² at 2.10 Å, Sr–O 2.9 per nm² at 2.57–2.62 Å, As–Ca 2.9 per nm² at 2.91–2.94 Å, Sr–Si 1.5 per nm² at 3.16 Å, Zn–Ca 1.5 per nm² at 3.25 Å", "structure": {"cell_A": [[5.072, 6.745, 0.0], [-5.072, 6.745, 0.0], [0.0, 0.0, 57.6]], "symbols": "Ca O O Si O O Ca Ca O O Si O O Ca Ca O O Si O O Ca Ca O O Si O O Ca Ca O O Si O O Ca Ca O O Si O O Ca Ca O O Si O O Ca Ca O O Si O O Ca Ca O O Si O O Ca Ca O O Si O O Ca Ca O O Si O O Ca Ca O O Si O O Ca Ca O O Si O O Ca Ca O O Si O O Ca Ca O O Si O O Ca Ca O O Si O O Ca Zn As Sr As Zn Zn As Sr As Zn Zn As Sr As Zn Zn As Sr As Zn Zn As Sr As Zn Zn As Sr As Zn Zn As Sr As Zn Zn As Sr As Zn Zn As Sr As Zn Zn As Sr As Zn Zn As Sr As Zn Zn As Sr As Zn Zn As Sr As Zn Zn As Sr As Zn", "substrate_atoms": 112, "positions_from_the_learned_potential_A": [[2.29, 5.06, 6.98], [-3.54, 7.06, 7.33], [1.53, 3.06, 7.34], [-2.96, 8.43, 8.03], [-1.37, 8.43, 8.23], [3.59, 5.06, 8.67], [-0.06, 3.32, 9.1], [5.02, 6.8, 9.11], [-3.66, 8.43, 9.55], [1.28, 5.06, 10.06], [2.89, 5.06, 10.19], [3.54, 6.36, 10.93], [-1.53, 10.5, 10.93], [-2.5, 8.43, 11.5], [0.05, 5.06, 12.19], [-4.04, 7.12, 12.82], [1.03, 3.0, 12.82], [0.37, 1.69, 13.56], [-1.26, 8.43, 13.61], [-1.03, 11.8, 14.21], [-2.54, 10.12, 14.64], [-2.54, 6.75, 14.64], [1.03, 1.69, 15.08], [1.26, 5.06, 15.68], [-0.37, 11.8, 15.73], [4.04, 6.37, 16.46], [-1.03, 10.49, 16.46], [-0.05, 8.43, 17.09], [2.48, 5.06, 17.78], [-3.56, 7.12, 18.41], [1.51, 3.0, 18.41], [-2.9, 8.43, 19.15], [-1.28, 8.43, 19.19], [3.56, 5.06, 19.79], [-0.0, 3.37, 20.23], [0.0, 0.0, 20.23], [-3.56, 8.43, 20.67], [1.28, 5.06, 21.27], [2.9, 5.06, 21.31], [3.56, 6.37, 22.05], [-1.51, 10.49, 22.05], [-2.48, 8.43, 22.68], [0.05, 5.06, 23.35], [-4.05, 7.13, 23.94], [1.01, 3.0, 23.97], [0.37, 1.68, 24.7], [-1.25, 8.44, 24.94], [-1.16, 11.85, 25.3], [2.44, 3.46, 25.75], [-2.58, 6.66, 25.7], [1.09, 1.66, 26.2], [1.2, 5.08, 26.72], [-0.37, 11.83, 26.74], [4.18, 6.39, 27.6], [-0.96, 10.55, 27.57], [-0.52, 8.42, 27.77], [-2.78, 5.06, 6.98], [1.53, 7.06, 7.33], [1.53, 9.81, 7.34], [2.11, 8.43, 8.03], [3.71, 8.43, 8.23], [-1.48, 5.06, 8.67], [-0.06, 10.06, 9.1], [-0.06, 6.8, 9.11], [1.41, 8.43, 9.55], [-3.8, 5.06, 10.06], [-2.18, 5.06, 10.19], [-1.53, 6.36, 10.93], [-1.53, 3.75, 10.93], [2.57, 8.43, 11.5], [0.05, 11.8, 12.19], [1.03, 7.12, 12.82], [1.03, 9.75, 12.82], [0.37, 8.43, 13.56], [-1.26, 1.69, 13.61], [-1.03, 5.06, 14.21], [2.54, 10.12, 14.64], [2.54, 6.75, 14.64], [1.03, 8.43, 15.08], [1.26, 11.8, 15.68], [-0.37, 5.06, 15.73], [-1.03, 6.37, 16.46], [-1.03, 3.74, 16.46], [-0.05, 1.69, 17.09], [-2.59, 5.06, 17.78], [1.51, 7.12, 18.41], [1.51, 9.75, 18.41], [2.17, 8.43, 19.15], [3.8, 8.43, 19.19], [-1.51, 5.06, 19.79], [0.0, 10.12, 20.23], [0.0, 6.75, 20.23], [1.51, 8.43, 20.67], [-3.8, 5.06, 21.27], [-2.17, 5.06, 21.31], [-1.51, 6.37, 22.05], [-1.51, 3.74, 22.05], [2.59, 8.43, 22.68], [0.05, 11.81, 23.35], [1.0, 7.12, 24.01], [1.0, 9.73, 23.98], [0.37, 8.43, 24.73], [3.82, 8.4, 24.8], [-1.06, 5.06, 25.35], [-2.54, 3.38, 25.79], [2.48, 6.74, 25.86], [1.05, 8.44, 26.26], [1.2, 11.79, 26.5], [-0.39, 4.97, 26.86], [-1.08, 6.26, 27.68], [-0.96, 3.59, 27.49], [-0.09, 1.69, 28.05], [-0.63, 6.45, 50.62], [-0.34, 4.01, 50.48], [1.68, 11.04, 50.3], [1.17, 7.95, 50.09], [1.56, 5.57, 49.17], [-0.66, 3.75, 47.97], [-2.89, 4.69, 47.23], [1.64, 8.33, 46.99], [1.08, 5.22, 46.75], [-1.14, 6.16, 46.04], [-3.24, 4.45, 44.72], [2.15, 8.76, 43.96], [1.61, 5.64, 43.75], [-1.47, 5.89, 43.54], [-1.15, 3.46, 42.78], [1.82, 8.49, 41.46], [2.14, 6.05, 40.7], [-0.94, 6.3, 40.49], [-1.48, 3.19, 40.28], [1.38, 10.87, 39.52], [1.82, 5.78, 38.2], [-0.4, 6.72, 37.44], [-0.94, 3.6, 37.23], [1.05, 10.6, 37.02], [1.37, 8.17, 36.26], [-0.73, 6.45, 34.94], [-0.44, 4.03, 34.23], [1.54, 11.07, 33.94], [1.04, 7.93, 33.81], [1.34, 5.49, 33.02], [-0.85, 3.85, 31.76], [-3.03, 4.7, 30.84], [1.62, 8.36, 30.92], [1.04, 5.32, 30.52], [-1.27, 5.94, 29.68], [1.9, 3.08, 50.62], [-2.87, 7.38, 50.48], [4.22, 7.67, 50.3], [-1.37, 11.32, 50.09], [-0.97, 8.94, 49.17], [-3.19, 7.12, 47.97], [-0.35, 1.31, 47.23], [-0.9, 11.7, 46.99], [-1.45, 8.59, 46.75], [1.4, 2.79, 46.04], [-0.7, 1.08, 44.72], [-0.38, 12.13, 43.96], [-0.93, 9.01, 43.75], [1.07, 2.52, 43.54], [-3.68, 6.83, 42.78], [-0.71, 11.86, 41.46], [-0.39, 9.43, 40.7], [1.6, 2.93, 40.49], [-4.01, 6.56, 40.28], [3.92, 7.5, 39.52], [-0.72, 9.16, 38.2], [2.14, 3.35, 37.44], [-3.48, 6.97, 37.23], [3.58, 7.23, 37.02], [-1.16, 11.54, 36.26], [1.81, 3.08, 34.94], [-2.93, 7.4, 34.21], [4.14, 7.63, 33.97], [-1.52, 11.3, 33.73], [-1.17, 8.89, 33.04], [-3.29, 7.0, 31.75], [-0.38, 1.39, 30.95], [-0.98, 11.77, 29.8], [-1.45, 8.53, 30.53], [1.49, 2.94, 30.59]], "relaxed_positions_A": [[2.29, 5.06, 6.98], [-3.54, 7.06, 7.33], [1.53, 3.06, 7.34], [-2.96, 8.43, 8.03], [-1.37, 8.43, 8.23], [3.59, 5.06, 8.67], [-0.06, 3.32, 9.1], [5.02, 6.8, 9.11], [-3.66, 8.43, 9.55], [1.28, 5.06, 10.06], [2.89, 5.06, 10.19], [3.54, 6.36, 10.93], [-1.53, 10.5, 10.93], [-2.5, 8.43, 11.5], [0.05, 5.06, 12.19], [-4.04, 7.12, 12.82], [1.03, 3.0, 12.82], [0.37, 1.69, 13.56], [-1.26, 8.43, 13.61], [-1.03, 11.8, 14.21], [-2.54, 10.12, 14.64], [-2.54, 6.75, 14.64], [1.03, 1.69, 15.08], [1.26, 5.06, 15.68], [-0.37, 11.8, 15.73], [4.04, 6.37, 16.46], [-1.03, 10.49, 16.46], [-0.05, 8.43, 17.09], [2.48, 5.06, 17.78], [-3.56, 7.12, 18.41], [1.51, 3.0, 18.41], [-2.9, 8.43, 19.15], [-1.28, 8.43, 19.19], [3.56, 5.06, 19.79], [0.0, 3.37, 20.23], [0.0, 0.0, 20.23], [-3.56, 8.43, 20.67], [1.28, 5.06, 21.27], [2.9, 5.06, 21.31], [3.56, 6.37, 22.05], [-1.51, 10.49, 22.05], [-2.48, 8.43, 22.68], [0.05, 5.07, 23.37], [-4.05, 7.13, 23.94], [1.01, 3.0, 23.97], [0.36, 1.68, 24.7], [-1.25, 8.45, 24.89], [-1.18, 11.84, 25.28], [2.44, 3.45, 25.78], [-2.58, 6.69, 25.74], [1.07, 1.67, 26.21], [1.19, 5.09, 26.68], [-0.38, 11.83, 26.72], [4.17, 6.39, 27.58], [-0.96, 10.53, 27.55], [-0.42, 8.43, 27.83], [-2.78, 5.06, 6.98], [1.53, 7.06, 7.33], [1.53, 9.81, 7.34], [2.11, 8.43, 8.03], [3.71, 8.43, 8.23], [-1.48, 5.06, 8.67], [-0.06, 10.06, 9.1], [-0.06, 6.8, 9.11], [1.41, 8.43, 9.55], [-3.8, 5.06, 10.06], [-2.18, 5.06, 10.19], [-1.53, 6.36, 10.93], [-1.53, 3.75, 10.93], [2.57, 8.43, 11.5], [0.05, 11.8, 12.19], [1.03, 7.12, 12.82], [1.03, 9.75, 12.82], [0.37, 8.43, 13.56], [-1.26, 1.69, 13.61], [-1.03, 5.06, 14.21], [2.54, 10.12, 14.64], [2.54, 6.75, 14.64], [1.03, 8.43, 15.08], [1.26, 11.8, 15.68], [-0.37, 5.06, 15.73], [-1.03, 6.37, 16.46], [-1.03, 3.74, 16.46], [-0.05, 1.69, 17.09], [-2.59, 5.06, 17.78], [1.51, 7.12, 18.41], [1.51, 9.75, 18.41], [2.17, 8.43, 19.15], [3.8, 8.43, 19.19], [-1.51, 5.06, 19.79], [0.0, 10.12, 20.23], [0.0, 6.75, 20.23], [1.51, 8.43, 20.67], [-3.8, 5.06, 21.27], [-2.17, 5.06, 21.31], [-1.51, 6.37, 22.05], [-1.51, 3.74, 22.05], [2.59, 8.43, 22.68], [0.05, 11.81, 23.37], [1.0, 7.13, 23.98], [1.0, 9.73, 23.95], [0.36, 8.44, 24.71], [3.82, 8.41, 24.78], [-1.09, 5.09, 25.34], [-2.53, 3.39, 25.77], [2.48, 6.74, 25.84], [1.05, 8.45, 26.24], [1.19, 11.79, 26.46], [-0.4, 5.0, 26.85], [-1.07, 6.29, 27.67], [-0.97, 3.61, 27.47], [-0.12, 1.7, 28.06], [-0.67, 6.42, 50.64], [-0.37, 3.99, 50.5], [1.65, 11.02, 50.31], [1.13, 7.93, 50.11], [1.53, 5.55, 49.18], [-0.69, 3.72, 47.98], [-2.92, 4.66, 47.25], [1.6, 8.3, 47.0], [1.05, 5.19, 46.77], [-1.17, 6.14, 46.05], [-3.28, 4.42, 44.73], [2.12, 8.73, 43.98], [1.57, 5.61, 43.76], [-1.51, 5.87, 43.55], [-1.18, 3.43, 42.79], [1.79, 8.46, 41.48], [2.11, 6.03, 40.72], [-0.97, 6.28, 40.5], [-1.52, 3.16, 40.29], [1.34, 10.85, 39.54], [1.78, 5.76, 38.22], [-0.44, 6.7, 37.46], [-0.98, 3.57, 37.25], [1.01, 10.57, 37.03], [1.34, 8.14, 36.28], [-0.77, 6.43, 34.96], [-0.46, 4.02, 34.21], [1.51, 11.04, 33.96], [1.01, 7.9, 33.83], [1.34, 5.49, 33.02], [-0.91, 3.81, 31.76], [-3.07, 4.66, 30.78], [1.58, 8.32, 30.98], [1.01, 5.31, 30.51], [-1.29, 5.97, 29.73], [1.87, 3.05, 50.64], [-2.91, 7.36, 50.5], [4.18, 7.64, 50.31], [-1.41, 11.3, 50.11], [-1.01, 8.92, 49.18], [-3.23, 7.09, 47.98], [-0.39, 1.29, 47.25], [-0.93, 11.67, 47.0], [-1.49, 8.56, 46.77], [1.36, 2.77, 46.05], [-0.74, 1.05, 44.73], [-0.42, 12.11, 43.98], [-0.96, 8.98, 43.76], [1.03, 2.49, 43.55], [-3.72, 6.81, 42.79], [-0.75, 11.84, 41.48], [-0.43, 9.4, 40.72], [1.56, 2.91, 40.5], [-4.05, 6.53, 40.29], [3.88, 7.47, 39.54], [-0.76, 9.13, 38.22], [2.1, 3.32, 37.46], [-3.52, 6.95, 37.25], [3.55, 7.2, 37.03], [-1.2, 11.51, 36.28], [1.77, 3.05, 34.96], [-2.96, 7.38, 34.2], [4.11, 7.61, 34.01], [-1.55, 11.28, 33.74], [-1.19, 8.89, 33.06], [-3.36, 6.94, 31.75], [-0.41, 1.36, 30.96], [-1.03, 11.75, 29.81], [-1.49, 8.51, 30.54], [1.46, 2.93, 30.62]], "largest_force_eV_per_A": 0.055}, "run_times": ["structure search with the learned potential PET-MAD and D3 (182 atoms): 552 s on 16 vCPUs (AMD EPYC).", "r²SCAN+rVV10 potentials and edges of a bulk crystal in our DFT code, 2 runs (5 to 28 atoms): 5 to 15 s each on 16 vCPUs (AMD EPYC).", "HSE06 band edges of a bulk crystal in our DFT code (28 atoms): 21 s on 60 vCPUs (AMD EPYC).", "HSE06 band edges of a bulk crystal in our DFT code (5 atoms): 7 s on 16 vCPUs (AMD EPYC).", "r²SCAN+rVV10 relaxation of a slab in our DFT code, 3 runs (70 to 182 atoms): 50 to 1,306 s each on 16 vCPUs (AMD EPYC, Intel Xeon).", "r²SCAN+rVV10 single point of a slab in our DFT code (182 atoms): 487 s on 60 vCPUs (Intel Xeon).", "r²SCAN+rVV10 single point of a slab in our DFT code, 2 runs (70 to 112 atoms): 79 to 98 s each on 16 vCPUs (AMD EPYC)."]}